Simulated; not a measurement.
{"property": "ideal tensile strength", "host": "RhSi", "host_structure": "B20", "load": "tension along [1 1 1]", "series": ["Ideal strengths of B20 RhSi", "The ideal strength of B20 crystals in tension along [1 1 1]"], "definition": "The crystal is stretched along [1 1 1], which is z, with its atoms and the other five stresses relaxed. The x axis is along [2 -1 -1]. The ideal strength is the first peak of the true stress against the engineering strain, along a path that keeps the cell's periodicity and the symmetry that the load leaves. It is an upper bound for a crystal with no defects, and real ones usually fail far below it.", "method": "r²SCAN, PBEsol and RPBE each relaxed the crystal and followed its own path, in VASP 6.6.1 (a patched build), in a cell of 8 atoms with 864 k-points and Methfessel–Paxton smearing of 0.2 eV. All values are from plane waves to 600 eV and the PAW datasets Rh_sv_GW and Si. Stresses were corrected for the basis's Pulay stress. An optimiser of ours relaxed whatever the load's symmetry leaves free, until what was left should change the stress by about 1% or 0.02 GPa, though a point, even the peak, can be some 6% high where the crystal is about to give way. The highest point was then nudged, within that symmetry, and relaxed again more tightly. A fall of under 2% or 0.12 GPa isn't counted as a peak. The peak is the highest calculated point, so its strain can be off by half a step, and its stress can be about 2% low. The runs had no spin, and at the highest stress a start from parallel moments found no lower state. r²SCAN's path was tested near its highest stress, and further back if it was unstable there. The test took the phonons by finite displacements (Phonopy), at the 2 wavevectors of a supercell of 16 atoms with 200 k-points, and long waves in every direction from the elastic constants under that stress. It misses instabilities at other wavevectors, and any that has healed by that strain. Wavevectors are in the conventional cell's reciprocal vectors. There is no spin–orbit coupling, zero-point motion or temperature.", "known_errors": "On the cases calculated so far, the main method missed its check against published measurements, most of them taken from abstracts or at second hand: the limit in tension should be at least the strength of the best whiskers, nanowires and sheets, and was 2.4 times that at the median of 31 axes. But it was over 10% below in 5, mostly fcc metals along [1 1 0], whose measurements are themselves doubtful. Over all, the order was right in 84% of the pairs whose measurements differ by over 30%. In a sample of cases, a finer k-mesh with less smearing moved most peaks by under 1%, but several metals' by up to 7%. Where a curve pauses, the mesh can also decide whether that pause counts as the first peak, and so change the value severalfold. Single points in a second code, our DFT code, on the same structures gave most peak stresses within 2%, and all over 1 GPa within 6%. A metal's first slope is less certain than its peak. ", "peak_stress_GPa": {"r2SCAN": 19.6, "PBEsol": 20.8, "RPBE": 17.7}, "agreement": "The methods span 3.1 GPa, or 16% of their mean size.", "strain_at_the_peak_percent": {"r2SCAN": 20.0, "PBEsol": 25.0, "RPBE": 22.5}, "how_the_path_ends": {"r2SCAN, PBEsol and RPBE": "The stress passes through a smooth peak."}, "earlier_instability": "In r²SCAN no tested phonon or long wave is clearly unstable at a strain of 12.5%, where the stress is 99% of its highest.", "peak_stress_over_modulus_under_this_load_r2SCAN": 0.072, "unstrained_crystal": {"space_group": "P2_13 (198)", "conventional_cell_to_which_the_indices_refer": {"r2SCAN": {"a_ang": 4.682}, "PBEsol": {"a_ang": 4.674}, "RPBE": {"a_ang": 4.739}}, "modulus_under_this_load_from_the_elastic_constants_r2SCAN_GPa": 270, "the_same_from_a_parabola_through_the_path's_first_three_points_r2SCAN_GPa": 270, "structure_r2SCAN": {"cell_ang": [[3.823, 0.0, 2.703], [-1.912, 3.311, 2.703], [-1.912, -3.311, 2.703]], "atoms_ang": ["Rh 0.000 0.000 1.239", "Rh -1.540 0.644 4.994", "Rh 1.328 1.011 4.994", "Rh 0.212 -1.655 4.994", "Si 0.000 0.000 6.829", "Si 1.560 -0.609 3.130", "Si -1.308 -1.046 3.130", "Si -0.252 1.655 3.130"]}}, "path_r2SCAN": {"columns": ["strain_percent", "stress_GPa", "energy_meV_per_atom", "volume_change_percent", "strain_along_x_percent", "strain_along_y_percent", "the_Rh–Si_bond_that_stretches_most_ang"], "rows": ["0.0 | 0.0 | 0.0 | 0.0 | 0.0 | 0.0 | 2.527", "1.0 | 2.62 | 1.1 | 0.4 | -0.3 | -0.3 | 2.536", "2.5 | 6.23 | 6.4 | 0.9 | -0.8 | -0.8 | 2.552", "5.0 | 11.4 | 23.7 | 1.9 | -1.5 | -1.5 | 2.58", "7.5 | 15.3 | 49.7 | 2.8 | -2.2 | -2.2 | 2.621", "10.0 | 18.1 | 81.7 | 3.8 | -2.9 | -2.9 | 2.687", "12.5 | 19.3 | 117.1 | 4.9 | -3.4 | -3.4 | 2.789", "15.0 | 19.2 | 152.8 | 6.2 | -3.9 | -3.9 | 2.938", "17.5 | 19.5 | 188.3 | 7.2 | -4.5 | -4.5 | 3.04", "20.0 | 19.6 | 223.7 | 7.7 | -5.3 | -5.3 | 3.1", "22.5 | 19.5 | 258.6 | 8.1 | -6.1 | -6.1 | 3.153", "25.0 | 19.1 | 292.5 | 8.4 | -6.9 | -6.9 | 3.186"]}, "tests_of_stability_r2SCAN": {"columns": ["strain_percent", "lowest_phonon", "stiffness_of_the_softest_long_wave_GPa"], "rows": ["12.5 | 1.68 THz at Γ | 9.9"]}, "path_PBEsol_strain_percent_and_stress_GPa": "0.0 -0.01; 1.0 2.62; 2.5 6.22; 5.0 11.3; 7.5 15.4; 10.0 18.1; 12.5 19.7; 15.0 20.2; 17.5 20.4; 20.0 20.5; 22.5 20.7; 25.0 20.8; 27.5 20.6; 30.0 20.0", "path_RPBE_strain_percent_and_stress_GPa": "0.0 0.0; 1.0 2.3; 2.5 5.47; 5.0 9.94; 7.5 13.3; 10.0 15.4; 12.5 15.8; 13.8 16.3; 15.0 16.7; 17.5 17.3; 20.0 17.6; 22.5 17.7; 25.0 17.7; 27.5 17.3", "at_the_highest_stress_r2SCAN": {"space_group": "R3 (146)", "stresses_xx_yy_zz_yz_xz_xy_GPa_tension_positive": [0.0, 0.0, 19.6, 0.0, 0.0, 0.0], "bonds_in_the_cell_with_their_lengths_unstrained_and_here_ang": ["3 Rh–Si: 2.53 to 3.10", "3 Si–Si: 2.90 to 3.40", "3 Rh–Rh: 2.89 to 3.36", "1 Rh–Si: 2.52 to 2.82", "3 Si–Si: 2.90 to 3.19", "3 Rh–Si: 2.48 to 2.66", "3 Rh–Si: 2.53 to 2.70", "8 more sets", "3 Rh–Si: 2.52 to 2.40", "3 Rh–Si: 2.48 to 2.33", "3 Si–Si: 2.90 to 2.69"], "structure": {"cell_ang": [[3.621, 0.0, 3.244], [-1.811, 3.136, 3.244], [-1.811, -3.136, 3.244]], "atoms_ang": ["Rh 0.000 0.000 1.199", "Rh -1.427 0.726 5.988", "Rh 1.342 0.872 5.988", "Rh 0.084 -1.599 5.988", "Si 0.000 0.000 8.116", "Si 1.439 -0.579 3.883", "Si -1.221 -0.957 3.883", "Si -0.218 1.536 3.883"]}}, "run_times": ["r²SCAN relaxation of the crystal, in VASP (8 atoms): 1,737 s on 32 vCPUs (AMD EPYC).", "r²SCAN relaxations along the path, in VASP, 2 runs (8 atoms): 1,146 to 1,253 s each on 32 vCPUs (AMD EPYC).", "r²SCAN single point at the peak, and a trial of moments, in VASP (8 atoms): 278 s on 32 vCPUs (AMD EPYC).", "r²SCAN phonons and stiffness of the unstrained crystal, in VASP (32 atoms): 4,764 s on 32 vCPUs (AMD EPYC).", "r²SCAN phonons and stiffness of the strained crystal, in VASP (16 atoms): 8,240 s on 32 vCPUs (AMD EPYC).", "PBEsol relaxation of the crystal, in VASP (8 atoms): 66 s on 32 vCPUs (AMD EPYC).", "PBEsol relaxations along the path, in VASP (8 atoms): 1,312 s on 32 vCPUs (AMD EPYC).", "RPBE relaxation of the crystal, in VASP (8 atoms): 128 s on 32 vCPUs (AMD EPYC).", "RPBE relaxations along the path, in VASP, 2 runs (8 atoms): 409 to 1,238 s each on 32 vCPUs (AMD EPYC, Intel Xeon)."]}